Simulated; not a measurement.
{"formula": "MgZr2Ir3", "space_group": "P4/mmm", "property": "Bader charges", "method": {"name": "r²SCAN, with Bader's analysis of the density", "program": "our DFT code", "known_error": "In our tests on over 100 crystals, our DFT code's and VASP's mean charges of an element differed by 0.01 e in the median, and by about 0.3 e at most, in perchlorates, where our DFT code's match a calculation with all the electrons."}, "notes": ["Sites are numbered by element in the order of the structure's list, and are given only where an element's atoms differ by 0.05 e or more.", "A Bader charge is not an oxidation state: in a salt it's usually smaller, and in an alloy it also counts how the atoms share the space.", "Our own script averages the atoms' charges, and gives any maximum of the density on a bond between two like atoms of a non-metal or metalloid to those atoms.", "Electrons between the atoms, as in an electride, count as an atom's unless the density has a maximum there.", "The values leave out spin–orbit coupling."], "caution": "The crystal's structure or ground state is in some doubt; see the notes after the results.", "values": {"mean_charges_e": {"Mg": 1.62, "Zr": 1.76, "Ir": -1.71}, "charges_of_unlike_sites_e": {"Ir1": -1.6, "Ir2": -1.77}, "mean_basin_volumes_Å3": {"Mg": 5.2, "Zr": 12.1, "Ir": 24.1}}, "structure": {"cell": {"a": 3.16, "c": 10.171}, "sites": [["Mg", "1a", 0, 0, 0], ["Zr", "2g", 0, 0, 0.3216], ["Ir", "1d", 0.5, 0.5, 0.5], ["Ir", "2h", 0.5, 0.5, 0.162]], "relaxed_in": "r²SCAN", "starting_structure": "a guess, made by putting other elements into a known structure and scaling its cell"}, "ground_state": {"method": "r²SCAN", "program": "our DFT code", "energy_above_hull_meV_per_atom": 84, "magnetic_order": "none"}, "notes_on_the_results": {"notes": ["The remaining notes are on the crystal's structure and ground state.", "Started from a learned potential's guess instead, DFT relaxes the crystal into another form, with space group P4/mmm and 17.00 Å³ per atom, which is 22 meV per atom lower, and which the energy above the hull doesn't count."]}, "run_times": {"this_property": ["Our DFT code, r²SCAN single point with Bader charges (6 atoms, 864 k-points): 14 s on 4 vCPUs (AMD EPYC)."]}}